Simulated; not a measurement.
{"property": "energy of slip along a plane", "host": "CdS", "host_structure": "wurtzite", "slip": "slip by 1/3[1 -1 0 0] on (0 0 0 1), in the glide set", "series": ["The slip by 1/3[1 -1 0 0] on (0 0 0 1), in the glide set in wurtzite crystals", "Slip in wurtzite CdS"], "definition": "It's the generalised stacking-fault energy: the excess over the perfect crystal, for each unit of area, as the crystal above a plane slips on that below. Its highest value is the unstable fault energy, and isn't a dislocation's Peierls barrier. On the straight path the atoms and the cell relax only along the normal. No atom relaxes along the vector, and the plane keeps its smallest cell, so a lower route may exist. Where the plane has unlike gaps between its layers of atoms, the curve is for one of them, which the structure shows.", "method": "r²SCAN, with plane waves and PAW, in a leaning periodic cell of 12 atoms with no vacuum, and one slip plane in its 20 Å. The learned potential PET-MAD mapped 99 shifts, up to 0.8 Å to either side of the straight path. It found no route over 4% lower, and r²SCAN's top fell by under 2% when it was shaken and freed sideways. The plane waves faded out smoothly about a cutoff of 390 eV, with Gaussian smearing of 0.05 eV, and energies are taken to zero width. It was relaxed on 7×7×1 k-points, and its energy is on 11×11×1. The DFT code's search for lower electronic states ran on each final structure, and included magnetic ones. HSE06, PBEsol and LDA repeated the highest points and the end as single points on r²SCAN's structures, at 300, 300 and 300 eV. The structures were scaled by 0.991 for PBEsol and 0.979 for LDA, which brings the pure host to that functional's own volume. HSE06 took the coarser mesh, and its energies add r²SCAN's change from that to the finer one. There is no spin–orbit coupling, and no vibration or temperature. Neighbours are listed out to 3.10 Å, or to 1.22 times the nearest one's distance if that is more.", "known_errors": "The energy of slip hasn't been checked against measurements. Cells half as long again moved six curves' tops by 0.3% on average. A search on a wider grid, with about four times the points, found no lower unbroken path for any of 20 curves drawn at random.", "geometry_r2SCAN": {"vector_in_the_printed_cells_ang": [0.0, 2.404, 0.0], "its_length_ang": 2.404, "gap_between_the_atomic_planes_ang": 0.832}, "straight_path": {"highest_energy_mJ_per_m2": {"r2SCAN": 626, "HSE06": 603, "PBEsol": 640, "LDA": 708}, "its_share_of_the_vector": 0.5, "steepest_slope_r2SCAN_GPa": 8.63, "curve_r2SCAN": {"share_of_the_vector": [0.1, 0.2, 0.3, 0.4, 0.5, 0.6, 0.7, 0.8, 0.9, 1.0], "energy_mJ_per_m2": [115, 318, 487, 591, 626, 593, 492, 326, 127], "restoring_stress_GPa": [7.89, 8.18, 5.74, 2.86, 0.05, -2.75, -5.62, -8.05, -7.78, 0.0], "expansion_along_the_normal_ang": [0.06, 0.16, 0.26, 0.32, 0.34, 0.32, 0.26, 0.17, 0.07, 0.01], "gap_on_the_mesh_eV": [2.05, 1.89, 1.75, 1.65, 1.61, 1.64, 1.72, 1.86, 1.99, 2.07], "shortest_distance_across_the_plane_ang": ["S–Cd 2.46", "S–Cd 2.42", "S–Cd 2.41", "S–Cd 2.40", "S–Cd 2.40", "S–Cd 2.40", "S–Cd 2.41", "S–Cd 2.42", "S–Cd 2.46", "S–Cd 2.55"]}, "at_the_highest_point_r2SCAN": {"on_the_coarser_mesh_mJ_per_m2": 626, "nearest_inequivalent_atoms": [{"element": "S", "height_ang": -3.96, "neighbours_ang": "1 Cd at 2.533, 3 Cd at 2.549", "bader_charge_e": -0.94}, {"element": "Cd", "height_ang": -3.12, "neighbours_ang": "1 S at 2.522, 3 S at 2.549", "bader_charge_e": 0.96}, {"element": "S", "height_ang": -0.59, "neighbours_ang": "2 Cd at 2.396, 1 Cd at 2.522", "bader_charge_e": -0.94}, {"element": "Cd", "height_ang": 0.59, "neighbours_ang": "2 S at 2.396, 1 S at 2.516", "bader_charge_e": 0.91}, {"element": "S", "height_ang": 3.11, "neighbours_ang": "1 Cd at 2.516, 3 Cd at 2.552", "bader_charge_e": -0.94}, {"element": "Cd", "height_ang": 3.97, "neighbours_ang": "1 S at 2.533, 3 S at 2.552", "bader_charge_e": 0.94}], "cell_ang": [[4.164, 0.0, 0.0], [2.082, 3.606, 0.0], [0.0, 1.202, 20.632]], "atoms_ang": ["Cd 2.082 1.202 0.294", "S 2.082 1.202 2.827", "Cd 4.164 2.404 3.676", "S 4.164 2.404 6.198", "Cd 2.082 2.404 7.384", "S 2.082 2.404 9.900", "Cd 4.164 3.606 10.757", "S 4.164 3.606 13.291", "Cd 2.082 2.404 14.147", "S 2.082 2.404 16.680", "Cd 4.164 3.606 17.536", "S 4.164 3.606 20.069"]}}, "perfect_crystal_r2SCAN": {"space_group": "P6_3mc (186)", "unstrained_cell_to_which_the_indices_refer": {"a_ang": 4.164, "b_ang": 4.164, "c_ang": 6.765, "alpha": 90.0, "beta": 90.0, "gamma": 120.0}, "bulk_modulus_at_fixed_shape_and_sites_GPa": 60, "unstrained_gap_eV": 1.64, "atoms": [{"element": "Cd", "neighbours_ang": "3 S at 2.544, 1 S at 2.550", "bader_charge_e": 0.95}, {"element": "S", "neighbours_ang": "3 Cd at 2.544, 1 Cd at 2.550", "bader_charge_e": -0.95}]}, "run_times": ["r²SCAN relaxation of the perfect crystal, in the DFT code (4 atoms): 13 s on 8 vCPUs (AMD EPYC).", "a search of paths of slip on the learned potential PET-MAD (8 atoms): 21 s on 16 vCPUs (AMD EPYC).", "r²SCAN single points of the perfect crystal, in the DFT code (12 atoms): 21 s on 8 vCPUs (Intel Xeon).", "r²SCAN relaxations and single points along a slip, in the DFT code, 2 runs (12 atoms): 33 to 320 s each on 16 vCPUs (AMD EPYC, Intel Xeon).", "HSE06 single points on r²SCAN's structures, in the DFT code (12 atoms): 153 s on 16 vCPUs (Intel Xeon).", "PBEsol search for the perfect crystal's volume, in the DFT code (4 atoms): 5 s on 8 vCPUs (AMD EPYC).", "PBEsol single points on r²SCAN's structures, in the DFT code (12 atoms): 36 s on 16 vCPUs (Intel Xeon).", "LDA search for the perfect crystal's volume, in the DFT code (4 atoms): 4 s on 8 vCPUs (AMD EPYC).", "LDA single points on r²SCAN's structures, in the DFT code (12 atoms): 13 s on 16 vCPUs (AMD EPYC)."]}